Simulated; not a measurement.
{"material": "Fm-3m CeO₂(110) on P31c Si₃N₄(10-10)", "family": "junctions of semiconductors and insulators", "design": {"substrate": "Si3N4 P31c", "film": "CeO2", "fit": 1}, "method": "One abrupt interface between two stoichiometric slabs in vacuum, at 0 K, with the film strained to the substrate. Indices are on the axes of each space group's standard setting. Each crystal was relaxed beforehand in r²SCAN+rVV10 in VASP. The learned potential PET-MAD ranked its faces and endings, and with D3 chose the arrangement, and but for magnetic metals and some other magnets set the film's thinning and inner displacements and each slab's far face, which DFT holds as they are. r²SCAN+rVV10 in our DFT code (PAW, 480 eV, dipole correction) relaxed up to 6 Å on each side of the interface, and the same atoms of each slab alone, for up to three pairs of endings. The values are those of the pair with the highest work of separation less the cost of its two cuts, which is the potential's less what the bare slabs gain in DFT. Band edges are those of the unstrained bulk crystals in HSE06, plus any spin–orbit shift from r²SCAN in VASP, lined up by the atoms' potentials in each slab's middle, and followed to the interface along any field there.", "check_against_measurements": {"summary": "The valence offsets were compared with published measurements on 103 pairs, whatever face was measured, and the conduction offsets on 40, many of them derived from measured gaps. They were 0.91 and 0.93 eV off (root mean square). Half of the valence offsets were within 0.38 eV, but 19 missed by over 1 eV, and the worst by 3.9 eV. Sorted afterwards, those with a face that is said to be made neutral by a partly filled plane, or with a warning of a field, did no better than predicting no change, and those with a gap of over 6 eV were about 1.2 eV off. The work and the dipole are unchecked. About a fifth of the library was added after this comparison: most of its magnets, ordered alloys and semimetals, every crystal of over 24 atoms, and those with Pr, Nd or a noble gas.", "properties": {"valence offset": {"bar": "missed, with a mean error in a change of 0.92 eV, against a bar of 0.35 and 1.76 for predicting no change", "least_change_taken_as_resolved": "0.95 eV"}, "conduction offset": {"bar": "missed, with a mean error in a change of 0.70 eV, against a bar of 0.35 and 1.42 for predicting no change", "least_change_taken_as_resolved": "0.95 eV"}}}, "warnings": ["Only those faces of Si₃N₄ that have small cells were tried, so it may have one of lower energy.", "Nothing tests how far the two crystals would react in time, or whether this interface could be grown. Other faces, endings or oxygen contents can give very different values."], "caution": "Some of these results are doubtful; see the notes after them.", "substrate": {"formula": "Si3N4", "space_group": "P31c", "lattice_lengths_A": [7.744, 7.744, 5.614], "face": "(10-10)", "cells_in_the_ending": 1, "outer_planes_before_relaxing": "Si, SiN at 0.7 Å, N₄ at 1.2 Å, Si at 1.7 Å (the cut goes through a plane of Si₂, and leaves it partly filled, with Si)", "on_the_relaxed_bare_face": "each element's outermost atom lies at a depth of 0.0 Å for Si and 0.1 Å for N", "hse06_gap_eV": 6.14, "r2scan_rvv10_gap_without_spin_orbit_coupling_eV": 5.31, "spin_orbit_coupling_included": false, "bare_ionisation_energy_eV": 6.66, "bare_electron_affinity_eV": 0.52}, "film": {"formula": "CeO2", "space_group": "Fm-3m", "lattice_lengths_A": [5.422, 5.422, 5.422], "face": "(110)", "cells_in_the_ending": 1, "outer_planes_before_relaxing": "CeO₂, CeO₂ at 1.9 Å", "on_the_relaxed_bare_face": "each element's outermost atom lies at a depth of 0.0 Å for O and 0.1 Å for Ce", "note": "The lattice lengths are the unstrained crystal's, and the bare levels the strained film's.", "hse06_gap_eV": 3.48, "r2scan_rvv10_gap_without_spin_orbit_coupling_eV": 2.23, "spin_orbit_coupling_included": true, "bare_ionisation_energy_eV": 6.24, "bare_electron_affinity_eV": 2.76}, "fit": "2 cells of CeO₂(110) on 1 of Si₃N₄(10-10), with [001] along [0001], in 43.5 Å² and 144 atoms; the film is strained by +3.5% and +1.0% in the plane and −1.6% along its normal", "values": {"valence_offset_eV": -1.81, "conduction_offset_eV": -4.47, "work_of_separation_J_per_m2": 2.47, "shortest_distance_across_A": 1.61, "interface_dipole_eV": -2.23, "alignment": "staggered (type II), with the lower conduction edge in CeO₂ and the higher valence edge in Si₃N₄"}, "standard_errors": {}, "definitions": {"valence_offset_eV": "The film's valence edge less the substrate's.", "conduction_offset_eV": "The film's conduction edge less the substrate's.", "work_of_separation_J_per_m2": "The energy to part the interface into two relaxed slabs, with the film still strained.", "shortest_distance_across_A": "The shortest distance between an atom of the substrate and one of the film.", "interface_dipole_eV": "How far joining raises the film's levels against the substrate's, from where a common vacuum level puts them."}, "search": ["the learned potential PET-MAD, with D3's dispersion, relaxed 32 placings of 2 pairs of endings, and has a work of separation of 2.75 J/m² for this one", "Si₃N₄ ends, before relaxing and in one cell of its face, in Si, SiN at 0.7 Å, N₄ at 1.2 Å, Si at 1.7 Å (the cut goes through a plane of Si₂, and leaves it partly filled, with Si)", "CeO₂ ends, before relaxing and in one cell of its face, in CeO₂, CeO₂ at 1.9 Å"], "other_endings": ["in the same DFT with Si₃N₄ ending in N₂, Si₂N at 0.5 Å, Si at 1.1 Å, Si at 1.7 Å (the cut goes through a plane of N₄, and leaves it partly filled, with N₂), which ranks 0.88 J/m² behind: valence offset −0.20 eV, conduction offset −2.87 eV, dipole −2.40 eV and work of separation 1.82 J/m², with a bare ionisation energy of 8.43 eV for Si₃N₄ and O–Si nearest across (its joined cell's furthest atom, of O, moved 1.85 Å; less sure, for a rearranged joined cell, a rearranged bare slab and the start of a reaction or of mixing)"], "bonding": "shortest distance across 1.61 Å (O–Si, the film's atom first); contacts within 1.17 times their covalent radii and 0.7 Å of both atoms' shortest: O–Si 4.6 per nm² at 1.61–1.69 Å, Ce–N 6.9 per nm² at 2.30–3.11 Å", "structure": {"cell_A": [[5.614, 0.0, 0.0], [0.0, 7.744, 0.0], [0.0, 0.0, 51.2]], "symbols": "Si Si N N N N N Si Si Si Si N N N N N N Si Si Si Si N N N N N Si Si Si Si N N N N N Si Si Si Si N N N N N N Si Si Si Si N N N N N Si Si Si Si N N N N N Si Si Si Si N N N N N N Si Si Si Si N N N N N Si Si Ce O O Ce O O Ce O O Ce O O Ce O O Ce O O Ce O O Ce O O Ce O O Ce O O Ce O O Ce O O Ce O O Ce O O Ce O O Ce O O Ce O O Ce O O Ce O O Ce O O", "substrate_atoms": 84, "positions_from_the_learned_potential_A": [[5.57, 0.75, 6.71], [2.64, 2.34, 7.34], [1.6, 1.05, 6.85], [4.28, 1.63, 7.18], [2.19, 3.83, 6.99], [0.08, 6.88, 7.2], [2.95, 6.31, 7.56], [1.68, 7.31, 7.81], [4.45, 6.42, 8.32], [4.41, 1.58, 9.0], [2.66, 4.72, 8.3], [4.35, 4.86, 9.0], [2.89, 2.3, 9.15], [1.59, 7.73, 9.48], [4.46, 7.7, 9.5], [0.17, 2.43, 9.49], [1.47, 4.97, 9.62], [5.58, 4.11, 9.93], [1.6, 1.61, 10.02], [1.62, 6.41, 10.57], [4.44, 7.4, 11.17], [0.22, 6.51, 11.59], [3.02, 6.5, 11.57], [5.3, 3.87, 11.66], [1.53, 1.69, 11.74], [4.34, 1.16, 12.04], [5.61, 2.3, 12.31], [5.61, 5.22, 12.7], [2.81, 1.35, 12.86], [2.81, 6.17, 13.25], [1.53, 5.03, 13.52], [4.34, 5.56, 13.82], [2.49, 7.74, 13.9], [0.22, 2.66, 14.0], [3.02, 2.63, 14.02], [1.64, 3.56, 14.43], [4.45, 2.56, 15.01], [4.45, 5.5, 15.55], [2.81, 0.22, 15.58], [4.34, 1.03, 15.83], [3.02, 6.32, 16.11], [1.64, 3.87, 16.13], [4.45, 3.87, 16.13], [0.22, 6.32, 16.15], [1.53, 1.03, 16.44], [5.61, 0.22, 16.68], [1.64, 5.5, 16.71], [1.64, 2.56, 17.25], [4.45, 3.56, 17.83], [0.22, 2.63, 18.25], [3.02, 2.66, 18.27], [5.3, 0.0, 18.37], [1.53, 5.56, 18.44], [4.34, 5.03, 18.75], [5.61, 6.17, 19.02], [5.61, 1.35, 19.4], [2.81, 5.22, 19.57], [2.81, 2.3, 19.95], [1.53, 1.16, 20.22], [4.34, 1.7, 20.5], [2.49, 3.88, 20.61], [0.23, 6.51, 20.69], [3.04, 6.5, 20.7], [1.64, 7.41, 21.13], [4.45, 6.43, 21.71], [4.46, 1.66, 22.25], [2.8, 4.13, 22.32], [4.33, 4.94, 22.6], [3.02, 2.46, 22.77], [1.61, 7.74, 22.79], [4.44, 0.02, 22.77], [0.21, 2.53, 22.84], [1.57, 4.92, 23.25], [5.61, 4.17, 23.55], [1.61, 1.63, 23.29], [1.57, 6.48, 24.08], [4.48, 7.33, 24.46], [0.16, 6.45, 24.97], [2.9, 6.95, 25.06], [5.25, 3.79, 25.18], [1.57, 1.66, 25.01], [4.44, 1.08, 25.36], [0.07, 2.23, 25.6], [2.79, 0.81, 25.82], [2.43, 2.18, 44.35], [3.74, 0.24, 44.48], [1.13, 4.11, 44.49], [5.24, 0.24, 42.79], [1.02, 2.18, 42.66], [3.82, 2.17, 42.65], [2.43, 2.18, 40.72], [3.83, 0.24, 40.77], [1.04, 0.24, 40.77], [5.24, 4.11, 38.9], [1.03, 2.18, 38.9], [3.84, 2.18, 38.9], [2.43, 2.18, 37.01], [3.84, 4.11, 37.02], [1.03, 0.24, 37.01], [5.24, 0.24, 35.13], [1.03, 2.18, 35.13], [3.84, 2.18, 35.13], [2.43, 2.18, 33.24], [3.84, 0.24, 33.24], [1.03, 4.11, 33.24], [5.25, 0.25, 31.43], [1.0, 2.21, 31.37], [3.79, 2.23, 31.37], [2.4, 2.21, 29.5], [3.88, 0.29, 29.63], [1.01, 0.35, 29.55], [5.17, 0.16, 27.84], [0.23, 2.29, 27.26], [2.81, 1.09, 27.41], [2.43, 6.05, 44.35], [3.74, 4.11, 44.48], [1.13, 0.24, 44.49], [5.24, 4.11, 42.79], [1.02, 6.05, 42.66], [3.82, 6.05, 42.65], [2.43, 6.05, 40.72], [3.83, 4.11, 40.77], [1.04, 4.11, 40.77], [5.24, 0.24, 38.9], [1.03, 6.05, 38.9], [3.84, 6.05, 38.9], [2.43, 6.05, 37.01], [3.84, 0.24, 37.02], [1.03, 4.11, 37.01], [5.24, 4.11, 35.13], [1.03, 6.05, 35.13], [3.84, 6.05, 35.13], [2.43, 6.05, 33.24], [3.84, 4.11, 33.24], [1.03, 0.24, 33.24], [5.23, 4.1, 31.33], [1.01, 6.04, 31.33], [3.82, 5.96, 31.31], [2.41, 6.02, 29.47], [3.82, 3.95, 29.24], [1.06, 4.08, 29.38], [5.28, 4.55, 27.39], [0.98, 6.19, 27.76], [3.91, 6.15, 27.74]], "relaxed_positions_A": [[5.57, 0.75, 6.71], [2.64, 2.34, 7.34], [1.6, 1.05, 6.85], [4.28, 1.63, 7.18], [2.19, 3.83, 6.99], [0.08, 6.88, 7.2], [2.95, 6.31, 7.56], [1.68, 7.31, 7.81], [4.45, 6.42, 8.32], [4.41, 1.58, 9.0], [2.66, 4.72, 8.3], [4.35, 4.86, 9.0], [2.89, 2.3, 9.15], [1.59, 7.73, 9.48], [4.46, 7.7, 9.5], [0.17, 2.43, 9.49], [1.47, 4.97, 9.62], [5.58, 4.11, 9.93], [1.6, 1.61, 10.02], [1.62, 6.41, 10.57], [4.44, 7.4, 11.17], [0.22, 6.51, 11.59], [3.02, 6.5, 11.57], [5.3, 3.87, 11.66], [1.53, 1.69, 11.74], [4.34, 1.16, 12.04], [5.61, 2.3, 12.31], [5.61, 5.22, 12.7], [2.81, 1.35, 12.86], [2.81, 6.17, 13.25], [1.53, 5.03, 13.52], [4.34, 5.56, 13.82], [2.49, 7.74, 13.9], [0.22, 2.66, 14.0], [3.02, 2.63, 14.02], [1.64, 3.56, 14.43], [4.45, 2.56, 15.01], [4.45, 5.5, 15.55], [2.81, 0.22, 15.58], [4.34, 1.03, 15.83], [3.02, 6.32, 16.11], [1.64, 3.87, 16.13], [4.45, 3.87, 16.13], [0.22, 6.32, 16.15], [1.53, 1.03, 16.44], [5.61, 0.22, 16.68], [1.64, 5.5, 16.71], [1.64, 2.56, 17.25], [4.45, 3.56, 17.83], [0.22, 2.63, 18.25], [3.02, 2.66, 18.27], [5.3, 0.0, 18.37], [1.53, 5.56, 18.44], [4.34, 5.03, 18.75], [5.61, 6.17, 19.02], [5.61, 1.35, 19.4], [2.81, 5.22, 19.57], [2.81, 2.3, 19.95], [1.53, 1.16, 20.22], [4.34, 1.7, 20.52], [2.5, 3.88, 20.63], [0.22, 6.51, 20.7], [3.03, 6.5, 20.72], [1.64, 7.41, 21.14], [4.45, 6.44, 21.71], [4.45, 1.66, 22.25], [2.8, 4.13, 22.33], [4.33, 4.95, 22.63], [3.02, 2.47, 22.8], [1.61, 7.73, 22.81], [4.45, 0.02, 22.8], [0.2, 2.52, 22.86], [1.56, 4.92, 23.28], [5.61, 4.16, 23.53], [1.62, 1.63, 23.3], [1.58, 6.48, 24.1], [4.49, 7.34, 24.48], [0.18, 6.49, 25.04], [2.91, 6.96, 25.09], [5.26, 3.82, 25.19], [1.57, 1.66, 25.03], [4.45, 1.1, 25.4], [0.07, 2.25, 25.6], [2.79, 0.81, 25.83], [2.44, 2.19, 44.34], [3.76, 0.25, 44.47], [1.15, 4.13, 44.48], [5.25, 0.26, 42.78], [1.04, 2.19, 42.65], [3.84, 2.19, 42.64], [2.45, 2.2, 40.71], [3.85, 0.25, 40.76], [1.05, 0.25, 40.76], [5.25, 4.13, 38.89], [1.04, 2.19, 38.89], [3.85, 2.19, 38.89], [2.45, 2.19, 37.0], [3.85, 4.12, 37.01], [1.04, 0.25, 37.0], [5.25, 0.25, 35.12], [1.04, 2.19, 35.12], [3.85, 2.19, 35.12], [2.45, 2.19, 33.23], [3.85, 0.25, 33.23], [1.04, 4.13, 33.23], [5.26, 0.26, 31.39], [1.02, 2.22, 31.37], [3.8, 2.25, 31.36], [2.42, 2.21, 29.48], [3.92, 0.32, 29.6], [1.03, 0.35, 29.54], [5.22, 0.16, 27.76], [0.24, 2.31, 27.27], [2.77, 1.07, 27.43], [2.44, 6.07, 44.34], [3.76, 4.12, 44.47], [1.15, 0.26, 44.48], [5.25, 4.13, 42.78], [1.04, 6.06, 42.65], [3.84, 6.06, 42.64], [2.45, 6.07, 40.71], [3.85, 4.12, 40.76], [1.05, 4.13, 40.76], [5.25, 0.25, 38.89], [1.04, 6.06, 38.89], [3.85, 6.06, 38.89], [2.45, 6.06, 37.0], [3.85, 0.25, 37.01], [1.04, 4.13, 37.0], [5.25, 4.13, 35.12], [1.04, 6.06, 35.12], [3.85, 6.06, 35.12], [2.45, 6.06, 33.23], [3.85, 4.12, 33.23], [1.04, 0.25, 33.23], [5.25, 4.11, 31.3], [1.03, 6.05, 31.33], [3.84, 5.98, 31.3], [2.44, 6.05, 29.45], [3.84, 3.95, 29.23], [1.08, 4.08, 29.39], [5.29, 4.54, 27.37], [1.01, 6.18, 27.77], [3.93, 6.16, 27.75]], "largest_force_eV_per_A": 0.051}, "notes_on_the_results": {"warnings": ["The slab of Si₃N₄ carries a field, by which its levels are put 0.21 eV higher at the interface than in its middle. The values are less sure for that.", "Alone, the slab of Si₃N₄ has states deep in its gap, as a face that isn't fully reconstructed does. Its bare levels, the dipole and the work may therefore be far from a real surface's, and so may the line-up where the crystals hardly bond.", "The joined cell has rearranged, moving an atom of O in CeO₂ by 1.6 Å, and another search could end elsewhere."]}, "run_times": ["structure search with the learned potential PET-MAD and D3 (144 atoms): 563 s on 16 vCPUs (AMD EPYC).", "r²SCAN+rVV10 potentials and edges of a bulk crystal in our DFT code (28 atoms): 8 s on 16 vCPUs (AMD EPYC).", "HSE06 band edges of a bulk crystal in our DFT code (28 atoms): 12 s on 16 vCPUs (AMD EPYC).", "r²SCAN+rVV10 potentials and edges of a bulk crystal in our DFT code (3 atoms): 14 s on 16 vCPUs (AMD EPYC).", "HSE06 band edges of a bulk crystal in our DFT code (3 atoms): 74 s on 16 vCPUs (AMD EPYC).", "r²SCAN+rVV10 relaxation of a slab in our DFT code, 3 runs (60 to 144 atoms): 205 to 6,322 s each on 16 vCPUs (AMD EPYC, Intel Xeon).", "r²SCAN+rVV10 single point of a slab in our DFT code, 3 runs (60 to 144 atoms): 228 to 3,980 s each on 16 vCPUs (AMD EPYC, Intel Xeon).", "r²SCAN+rVV10 relaxation of a slab in our DFT code, 2 runs (84 atoms): 67 s each on 16 vCPUs (Intel Xeon).", "r²SCAN+rVV10 single point of a slab in our DFT code, 2 runs (84 atoms): 35 to 66 s each on 16 vCPUs (AMD EPYC)."]}